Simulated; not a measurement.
{"formula": "Mg2RhIn3", "space_group": "P6_3/mmc", "property": "orbital make-up of the electronic states", "method": {"name": "r²SCAN, with Löwdin's projections of the states", "program": "our DFT code", "known_error": "In our tests on 61 crystals, our DFT code and VASP agreed within 0.05 eV on a centre and 1 point on a share nine times in ten, but another choice of orbitals often changes a share by 10 to 60% of itself, and typically moves a centre by 0.1 eV, or by 0.3 for an early metal's d and 0.7 for a metal's p."}, "notes": ["Our DFT code projects the states on free atoms' orbitals, made orthogonal by Löwdin's method, and our own script averages over energy, so counts and shares are approximate.", "A shell's centre is the mean energy of the middle 80% of its filled states, over all its element's atoms, and its marks are the means around their 10% and 90% points. Its count includes its share of the bonds, so a formally empty shell has one too.", "Energies are from the Fermi level, and states are counted down to −12 eV, or −17 for In 5s and In 5p. A shell may have gaps between its marks, so its centre is a mean and needn't be a level. Weight in a distant band can pull a mark far out, and the centre too.", "Densities of states are of both spins, and are converged to about 5%, except beside narrow peaks and in dips. Those at the Fermi level are averaged over about 0.1 eV, so beside a steep edge they take in its tail.", "The rest of the states lies in shells that aren't named, such as most elements' outer s, or in no orbital, as between the atoms. Most metals' empty p shells aren't projected on, so their neighbours' counts and shares take in part of that weight.", "These states are calculated without spin–orbit coupling, which would split In 5p."], "values": {"filled_shells": {"Rh 4d": {"electrons_per_atom": 8.6, "centre_eV": -2.14, "lower_mark_eV": -3.7, "upper_mark_eV": -0.9}, "In 5s": {"electrons_per_atom": 1.1, "centre_eV": -6.08, "lower_mark_eV": -9.1, "upper_mark_eV": -1.7}, "In 5p": {"electrons_per_atom": 2.6, "centre_eV": -3.42, "lower_mark_eV": -7.4, "upper_mark_eV": -0.6}}, "states_at_the_fermi_level_per_eV_per_atom": 0.37, "mean_states_per_eV_per_atom_in_ranges_from_the_fermi_level": {"−1.5 to 0 eV": 0.47, "−0.3 to 0 eV": 0.42, "0 to 0.3 eV": 0.35, "0 to 1.5 eV": 0.32}, "shares_at_the_fermi_level_percent": {"In 5p": 55, "Rh 4d": 22, "In 5s": 9, "the rest": 14}, "states_at_the_fermi_level_per_eV_per_atom_of_its_element": {"Rh 4d": 0.49, "In 5s": 0.066, "In 5p": 0.4}}, "structure": {"cell": {"a": 5.794, "c": 8.677}, "sites": [["Mg", "4f", "1/3", "2/3", 0.0566], ["Rh", "2a", 0, 0, 0], ["In", "6h", 0.8327, 0.6654, 0.25]], "relaxed_in": "r²SCAN", "starting_structure": "a guess, made by putting other elements into a known structure and scaling its cell"}, "ground_state": {"method": "r²SCAN", "program": "our DFT code", "energy_above_hull_meV_per_atom": 158, "magnetic_order": "none"}, "notes_on_the_results": {"notes": ["Within 1.5 eV of the Fermi level the density of states, per eV and atom and averaged over about 0.1 eV, is highest (0.64) at −1.15 eV. Within 1.5 eV of the Fermi level it is lowest (0.23) at −0.80 eV.", "The remaining notes are on the crystal's structure and ground state.", "The crystal lies 158 meV per atom above another structure of this formula, one built by analogy with a form of CeMgRhIn₃, in space group Pmma."]}, "run_times": {"this_property": ["Our DFT code, r²SCAN single point with density of states (12 atoms, 196 k-points, 1,352-point k-mesh for the density of states): 21 s on 16 vCPUs (Intel Xeon)."]}}